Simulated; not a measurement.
{"formula": "Nb4PTe4", "space_group": "Pbam", "property": "orbital make-up of the electronic states", "method": {"name": "r²SCAN+rVV10, with Löwdin's projections of the states", "program": "our DFT code", "known_error": "In our tests on 61 crystals, our DFT code and VASP agreed within 0.05 eV on a centre and 1 point on a share nine times in ten, but another choice of orbitals often changes a share by 10 to 60% of itself, and typically moves a centre by 0.1 eV, or by 0.3 for an early metal's d and 0.7 for a metal's p."}, "notes": ["Our DFT code projects the states on free atoms' orbitals, made orthogonal by Löwdin's method, and our own script averages over energy, so counts and shares are approximate.", "A shell's centre is the mean energy of the middle 80% of its filled states, over all its element's atoms, and its marks are the means around their 10% and 90% points. Its count includes its share of the bonds, so a formally empty shell has one too.", "Energies are from the Fermi level, and states are counted down to −17 eV. A shell may have gaps between its marks, so its centre is a mean and needn't be a level. Weight in a distant band can pull a mark far out, and the centre too.", "Densities of states are of both spins, and are converged to about 5%, except beside narrow peaks and in dips. Those at the Fermi level are averaged over about 0.1 eV, so beside a steep edge they take in its tail.", "The rest of the states lies in shells that aren't named, such as most elements' outer s, or in no orbital, as between the atoms. Most metals' empty p shells aren't projected on, so their neighbours' counts and shares take in part of that weight.", "These states are calculated without spin–orbit coupling, which would split Te 5p."], "values": {"filled_shells": {"Nb 4d": {"electrons_per_atom": 4.3, "centre_eV": -2.99, "lower_mark_eV": -7.5, "upper_mark_eV": -1.1}, "P 3p": {"electrons_per_atom": 3.2, "centre_eV": -6.21, "lower_mark_eV": -9.4, "upper_mark_eV": -3.8}, "Te 5s": {"electrons_per_atom": 1.8, "centre_eV": -11.53, "lower_mark_eV": -12.2, "upper_mark_eV": -7.5}, "Te 5p": {"electrons_per_atom": 4.2, "centre_eV": -3.1, "lower_mark_eV": -4.8, "upper_mark_eV": -1.2}}, "states_at_the_fermi_level_per_eV_per_atom": 0.3, "mean_states_per_eV_per_atom_in_ranges_from_the_fermi_level": {"−1.5 to 0 eV": 0.52, "−0.3 to 0 eV": 0.17, "0 to 0.3 eV": 0.37, "0 to 1.5 eV": 0.62}, "shares_at_the_fermi_level_percent": {"Nb 4d": 75, "Te 5p": 22, "P 3p": 1, "Te 5s": 1, "the rest": 2}, "states_at_the_fermi_level_per_eV_per_atom_of_its_element": {"Nb 4d": 0.51, "P 3p": 0.015, "Te 5s": 0.004, "Te 5p": 0.15}}, "structure": {"cell": {"a": 10.548, "b": 18.378, "c": 4.843}, "sites": [["Nb", "4g", 0.0631, 0.1163, 0], ["Nb", "4g", 0.2046, 0.9657, 0], ["Nb", "4h", 0.1001, 0.8927, 0.5], ["Nb", "4h", 0.1878, 0.0581, 0.5], ["P", "4e", 0, 0, 0.2499], ["Te", "4g", 0.1749, 0.8129, 0], ["Te", "4g", 0.1678, 0.602, 0], ["Te", "4h", 0.1059, 0.2057, 0.5], ["Te", "4h", 0.1431, 0.437, 0.5]], "relaxed_in": "r²SCAN+rVV10", "starting_structure": "a guess, made by putting other elements into another crystal's structure, and relaxing or resizing it with learned potentials"}, "ground_state": {"method": "r²SCAN+rVV10", "program": "our DFT code", "energy_above_hull_meV_per_atom": 0, "magnetic_order": "none"}, "notes_on_the_results": {"notes": ["Within 1.5 eV of the Fermi level the density of states, per eV and atom and averaged over about 0.1 eV, is highest (1.20) at −1.35 eV. It stays above half of that from −1.88 to −0.93 eV, which reaches beyond those 1.5 eV. Within 1.5 eV of the Fermi level it is lowest (0.14) at −0.20 eV."]}, "run_times": {"this_property": ["Our DFT code, r²SCAN+rVV10 single point with density of states (36 atoms, 96 k-points, 392-point k-mesh for the density of states): 4.5 min on 16 vCPUs (AMD EPYC)."]}}